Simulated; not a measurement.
{"series": "Ordered monolayers: R = 12,12,12-trifluorododecyl; bare rutile SnO₂(110); 4.66 molecules per nm²", "what_changes": "the head", "about": "These values are gathered from the members' own records, and the series may have further members that aren't given here. A pair of members is compared in the methods that have both. The methods disagree on it if two put it in opposite orders, each by more than any stated margin, and it's otherwise too close to tell if one is within that margin. Signs are counted likewise. A percentage is null where the mean size is within the margin. Agreement between methods doesn't show that they're right.", "quantities": [{"quantity": "the energy of the equation, per molecule, in eV", "methods_and_checks": ["Plane-wave PAW DFT in VASP 6.6.1, at 0 K with no vibrations. rev-vdW-DF2 relaxed the structures, and r²SCAN+rVV10, optB88-vdW and BEEF-vdW are single points on those. These calculations missed our marks against measured monolayers, as their changes of work function are off by 69 to 87%, mostly too negative, and their energies are unchecked. A second, harder search of 55 random layers found a packing over 0.1 eV lower for 3 of them, by up to 0.3 eV (16%). It moved their changes of work function, which depend strongly on the packing, by about 0.14 eV (12%) on average, and by up to 1.6 eV."], "members": [{"member": "R–COOH → RCOO* + H*", "note": "Not every molecule has a bond to the face, going by distances. Protons moved as it relaxed. In each cell the molecules have given 1 to the face, where by the equation they give 2. The values are of the relaxed structure.", "rev-vdW-DF2": -2.74, "r²SCAN+rVV10": -3.05, "optB88-vdW": -3.3, "BEEF-vdW": -2.24}, {"member": "R–PO(OH)₂ → RPO₃H* + H*", "note": "Not every molecule has a bond to the face, going by distances.", "rev-vdW-DF2": -3.44, "r²SCAN+rVV10": -3.83, "optB88-vdW": -4.03, "BEEF-vdW": -2.7}, {"member": "R–SH → RS* + H*", "note": "The layer closes the slab's gap, so electrons pass between the molecules and the slab. These functionals' gaps are too small, so the change of work function may be far off: for a thiol on SnO₂ that transfer made about 1 eV (40%) of it.", "rev-vdW-DF2": -2.09, "r²SCAN+rVV10": -2.29, "optB88-vdW": -2.57, "BEEF-vdW": -1.44}], "agreement": {"margin": 0.1, "all methods": {"on_each_member's_sign": {"agree": 3, "disagree": 0}, "on_each_pair's_order": {"agree": 3, "disagree": 0}}, "r²SCAN+rVV10 against rev-vdW-DF2": {"on_each_member's_sign": {"agree": 3, "disagree": 0}, "on_each_pair's_order": {"agree": 3, "disagree": 0}, "mean_difference": -0.3, "mean_absolute_difference_as_percent_of_the_mean_size": 10.9, "mean_absolute_difference_in_changes_between_members_as_percent_of_their_mean_size": 14.1}, "optB88-vdW against rev-vdW-DF2": {"on_each_member's_sign": {"agree": 3, "disagree": 0}, "on_each_pair's_order": {"agree": 3, "disagree": 0}, "mean_difference": -0.543, "mean_absolute_difference_as_percent_of_the_mean_size": 19.7, "mean_absolute_difference_in_changes_between_members_as_percent_of_their_mean_size": 8.1}, "BEEF-vdW against rev-vdW-DF2": {"on_each_member's_sign": {"agree": 3, "disagree": 0}, "on_each_pair's_order": {"agree": 3, "disagree": 0}, "mean_difference": 0.63, "mean_absolute_difference_as_percent_of_the_mean_size": 22.9, "mean_absolute_difference_in_changes_between_members_as_percent_of_their_mean_size": 17.8}}}, {"quantity": "the change of work function, in eV", "methods_and_checks": ["Plane-wave PAW DFT in VASP 6.6.1, at 0 K with no vibrations. rev-vdW-DF2 relaxed the structures, and r²SCAN+rVV10, optB88-vdW and BEEF-vdW are single points on those. These calculations missed our marks against measured monolayers, as their changes of work function are off by 69 to 87%, mostly too negative, and their energies are unchecked. A second, harder search of 55 random layers found a packing over 0.1 eV lower for 3 of them, by up to 0.3 eV (16%). It moved their changes of work function, which depend strongly on the packing, by about 0.14 eV (12%) on average, and by up to 1.6 eV."], "members": [{"member": "R–COOH → RCOO* + H*", "note": "Not every molecule has a bond to the face, going by distances. Protons moved as it relaxed. In each cell the molecules have given 1 to the face, where by the equation they give 2. The values are of the relaxed structure.", "rev-vdW-DF2": -0.35, "r²SCAN+rVV10": -0.41, "optB88-vdW": -0.34, "BEEF-vdW": -0.27}, {"member": "R–PO(OH)₂ → RPO₃H* + H*", "note": "Not every molecule has a bond to the face, going by distances.", "rev-vdW-DF2": -0.25, "r²SCAN+rVV10": -0.27, "optB88-vdW": -0.24, "BEEF-vdW": -0.16}, {"member": "R–SH → RS* + H*", "note": "The layer closes the slab's gap, so electrons pass between the molecules and the slab. These functionals' gaps are too small, so the change of work function may be far off: for a thiol on SnO₂ that transfer made about 1 eV (40%) of it.", "rev-vdW-DF2": -0.67, "r²SCAN+rVV10": -0.34, "optB88-vdW": -0.66, "BEEF-vdW": -0.49}], "agreement": {"margin": 0.3, "all methods": {"on_each_member's_sign": {"agree": 1, "disagree": 0, "too_close_to_tell": 2}, "on_each_pair's_order": {"agree": 0, "disagree": 0, "too_close_to_tell": 3}}, "r²SCAN+rVV10 against rev-vdW-DF2": {"on_each_member's_sign": {"agree": 2, "disagree": 0, "too_close_to_tell": 1}, "on_each_pair's_order": {"agree": 0, "disagree": 0, "too_close_to_tell": 3}, "mean_difference": 0.0833, "mean_absolute_difference_as_percent_of_the_mean_size": 32.3, "mean_absolute_difference_in_changes_between_members_as_percent_of_their_mean_size": null}, "optB88-vdW against rev-vdW-DF2": {"on_each_member's_sign": {"agree": 2, "disagree": 0, "too_close_to_tell": 1}, "on_each_pair's_order": {"agree": 2, "disagree": 0, "too_close_to_tell": 1}, "mean_difference": 0.01, "mean_absolute_difference_as_percent_of_the_mean_size": 2.4, "mean_absolute_difference_in_changes_between_members_as_percent_of_their_mean_size": null}, "BEEF-vdW against rev-vdW-DF2": {"on_each_member's_sign": {"agree": 1, "disagree": 0, "too_close_to_tell": 2}, "on_each_pair's_order": {"agree": 1, "disagree": 0, "too_close_to_tell": 2}, "mean_difference": 0.117, "mean_absolute_difference_as_percent_of_the_mean_size": 27.6, "mean_absolute_difference_in_changes_between_members_as_percent_of_their_mean_size": null}}}]}